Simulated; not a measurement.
{"property": "local vibrational modes of a defect", "host": "α-quartz SiO₂", "formula": "SiO2", "defect": "C on a site of O", "symbol": "C_O", "charge": "+2", "space_group_of_the_host": "P3_221", "series": ["Local modes of an atom on a site of O in α-quartz SiO₂", "Local modes of C_O in α-quartz SiO₂, by charge", "Local modes of C_O(+2) across hosts"], "method": "Every value is calculated by DFT, and not measured, in the plane-wave PAW program VASP 6.6.1, and is in the meta-GGA r²SCAN unless it's under another method's name. The cell has 72 sites, on the lattice of r²SCAN in our DFT code, with one mean-value k-point, a cutoff of 500 eV and the PAW files C_GW_new, O_GW_new and Si. Its charge has a uniform background, and its forces no correction for that. Each run began with a rough one in PBEsol, from neutral atoms, whose mismatch in charge can set off a BRMIX warning there. The form and spin that it starts from were the lowest at this charge in HSE06, in a search of many sites, shapes and spins in our DFT code, on an earlier build, in which this charge is stable for some Fermi levels. That leaves out states whose carrier spreads into the host's bands. Such a search misses a lower form in about 4% of cases. r²SCAN relaxed that start, and moved the light atom (C#1) by ±0.02 Å along three axes. The other force constants began as the perfect supercell's in r²SCAN, with guessed springs for new bonds. Those that a local mode needs were then calculated, by further moves along it, until at least 95% of it lay along calculated moves. That analysis is by our own code. To compare methods, the screened hybrid HSE06 and the GGAs PBEsol and RPBE were each set to relax the defect in that cell, and to move it there along the highest of those modes, up to three (only the highest of a degenerate set), allowing for a small change in their shape. All keep that one lattice. Each method's own would change its values. There is no dispersion term, spin–orbit coupling, temperature or zero-point expansion of the lattice.", "lab_check": "For modes of heavier atoms, r²SCAN passed a check against 45 measured lines in semiconductors, with none in an oxide. It found no mode for one. Its harmonic values of the rest were 2.0% off on average and 9% at worst, and its changes between defects in one host were 8% off, with the right sign in 269 of the 270 that were over 3%. HSE06 was about 2% off, and PBEsol and RPBE 3 to 4% too low. Over both H and heavier atoms, 45 isotope shifts were 4.6% off. Most of the measured lines were read in abstracts, reviews and tables, and no mode in a gap of the host's bands was among them.", "known_error": "In 95 defects in oxides, nitrides and other crystals with wide gaps, a cell of about twice this size changed local modes by 0.5% on average and 2.6% at most, but for one that relaxed otherwise. A 2×2×2 k-mesh changed those of about 120 defects by 0.2% on average and 3% at most. Harder PAW files at 950 eV changed 115 defects' modes by 0.5% on average and 7% at most. Moving every atom changed three defects' by at most 0.2%. A mode near a band's edge can count as local in one cell and not in another, and one can be missed if it's weakly localised, above all in a gap, or if it lies mostly on a displaced neighbour. Under 1,000 cm⁻¹ HSE06's values, which come from its forces, are now and then rough. ", "definitions": "A local mode here lies outside the perfect crystal's phonon bands (over 1% above their top, or in a gap and 2.5% clear of them), and has at least 30% of its kinetic energy on the light atoms and their neighbours. The defect's other atoms may have modes of their own, which are given apart, and only where they were calculated and lie over 2% above the bands. The point group is that of the atoms within about 3 Å of the defect, to 0.05 Å. Modes that it makes degenerate are given as one, at their mean, since the cell's shape and its k-points can split them, and can lower the point group too. Wavenumbers are harmonic unless they're called anharmonic, and are for each element's commonest isotope. Whether a mode shows in infrared absorption or Raman scattering isn't calculated. A light atom's force constants and own wavenumbers are with every other atom held, along its three principal axes, and aren't lines of a spectrum. Its quartiles are those of the wavenumbers among which its kinetic energy along that axis is shared once all atoms move. Inside the host's bands these are rough, since they rest mostly on the perfect crystal's force constants, and are no sharp lines. A small v is a vacancy.", "notes": ["The partly guessed force constants suggest a further mode above the host's bands, on the defect's other atoms. It wasn't calculated, and may be false."], "structure_in_r²SCAN": {"shape": "One Si lies between the sites, with 3 O at 1.57 to 1.80 Å and 1 C at 1.94 Å. One C lies 0.48 Å from a 2-fold site of O, with 1 O at 1.27 Å and 2 Si at 1.94 Å. A 4-fold site of Si is empty, 1.43 Å from the Si and 1.27 Å from the C. Those two atoms are 1.94 Å apart.", "point_group": "C1", "atoms_Å": {"C#1": "0.000 0.000 0.000", "O#2": "-0.295 -0.665 1.043", "Si#3": "1.754 -0.659 -0.500", "Si#4": "-1.017 0.985 -1.329"}, "largest_force_left_eV/Å": 0.003}, "electrons_in_r²SCAN": {"net_spin_μB": 0, "least_gap_within_one_spin_at_the_k_point_eV": 2.69, "energies_of_other_net_spins_above_it_unrelaxed_eV": {"2 μB": 1.9}}, "top_of_the_host's_phonon_bands_in_r²SCAN": "1226 cm⁻¹, from the force constants of a perfect cell of 144 sites. Those lack the long-range field of the longest longitudinal optical waves, which may lie higher, or in a gap. Without that field a gap among the optical bands can also close, and a mode in it then isn't listed.", "local_modes": [{"r²SCAN_wavenumber_cm⁻¹": 1480, "degeneracy": 1, "lies": "21% above the host's phonon bands", "motion": "It mainly stretches O#2–C#1.", "shares_of_its_kinetic_energy": {"C#1": 0.58, "O#2": 0.39}, "moves_for_a_longest_of_1": {"C#1": "0.17 0.54 -0.82", "O#2": "-0.19 -0.36 0.58", "Si#4": "0.03 -0.03 0.03"}, "changes_of_bonds_with_those_moves": {"C#1–O#2": 1.71, "C#1–Si#3": -0.19, "C#1–Si#4": -0.81}, "direction_of_C#1's_move": "35° from the c axis", "isotopes_in_r²SCAN": [{"change": "¹³C in place of ¹²C at C#1", "wavenumber_cm⁻¹": 1447, "shift_cm⁻¹": -33.5}, {"change": "¹⁸O in place of ¹⁶O at O#2", "wavenumber_cm⁻¹": 1448, "shift_cm⁻¹": -32.3}], "by_method_cm⁻¹": {"r²SCAN": 1480, "HSE06": 1551, "PBEsol": 1478, "RPBE": 1440}, "methods'_range_as_%_of_their_mean": 7.5}], "light_atoms_in_r²SCAN": [{"atom": "C#1", "neighbours_Å": {"O#2": 1.272, "Si#3": 1.939, "Si#4": 1.942}, "principal_axes": [{"axis": "-0.12 -0.55 0.83", "force_constant_eV/Å²": 60.8, "own_wavenumber_cm⁻¹": 1174, "quartiles_cm⁻¹": [490, 1480, 1480]}, {"axis": "0.94 -0.34 -0.09", "force_constant_eV/Å²": 26.7, "own_wavenumber_cm⁻¹": 777, "quartiles_cm⁻¹": [700, 870, 870]}, {"axis": "0.33 0.76 0.56", "force_constant_eV/Å²": 12.8, "own_wavenumber_cm⁻¹": 539, "quartiles_cm⁻¹": [520, 570, 610]}]}], "bonds_by_method_Å": {"C#1–O#2": {"r²SCAN": 1.272, "HSE06": 1.262, "PBEsol": 1.272, "RPBE": 1.28}}, "host_crystal": {"primitive_cell_Å": ["4.9192 0.0000 0.0000", "-2.4596 4.2602 0.0000", "0.0000 0.0000 5.4160"], "supercell_matrices": {"72 sites": [[-1, -2, -1], [1, 2, -1], [2, 0, -1]]}}, "run_times": ["r²SCAN relaxation, force constants and local modes, in VASP, in the small cell (72 atoms): 2,545 s on 16 vCPUs (AMD EPYC).", "HSE06 relaxation and displacements, in VASP, in the small cell (72 atoms): 3,190 s on 16 vCPUs (Intel Xeon).", "PBEsol relaxation and displacements, in VASP, in the small cell (72 atoms): 571 s on 16 vCPUs (AMD EPYC).", "RPBE relaxation and displacements, in VASP, in the small cell (72 atoms): 395 s on 16 vCPUs (AMD EPYC).", "r²SCAN single point at another spin, in VASP, in the small cell (72 atoms): 100 s on 16 vCPUs (AMD EPYC)."]}